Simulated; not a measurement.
{"title": "Ordered monolayers of R–OH (R = 1H,1H,2H,2H-perfluorodecyl) on bare W(110)", "method": "Plane-wave PAW DFT in VASP 6.6.1, at 0 K with no vibrations. rev-vdW-DF2 relaxed the structures, and r²SCAN+rVV10, optB88-vdW and BEEF-vdW are single points on those. The three vdW-DFs use VASP's recommended PAW datasets at 500 eV, and r²SCAN+rVV10 harder ones at 600 eV. The single points have real-space projectors, a dipole correction and on a metal a finer mesh of k-points than the relaxations. Smearing is Gaussian, of 0.15 eV on a metal and otherwise 0.03, and energies are extrapolated to none. At each density, rigid molecules with extended chains were packed from random starts, the learned potential PET-MAD-S with D3 relaxed and varied the best of those, and DFT relaxed the lowest few. The free molecule is the lowest of up to four conformers, with its chain extended.", "known_errors": "This kind of calculation missed our marks against measured monolayers, each of which was compared at its measured density, or else at the one with the lowest energy per molecule. For 33 layers the change of work function was off by 0.5 to 0.6 eV (69 to 87%, by the functional), mostly too negative, which is about as poor as guessing one value. Only 8 of those were measured from a clean face, and there rev-vdW-DF2 was off by 0.4 eV (56%). The tilts of 22 were off by 23° (109%), mostly too large. The thicknesses of 13 were off by 18%, and the densities of 18 by 19%, both mostly too small. The energies are unchecked. A second, harder search of 55 random layers found a packing over 0.1 eV lower for 3 of them, by up to 0.3 eV (16%). It moved their changes of work function, which depend strongly on the packing, by about 0.14 eV (12%) on average, and by up to 1.6 eV. Finer k-points moved 16 layers' energies by at most 0.02 eV (0.3% on average). The layer is a perfect crystal with at most three molecules in its cell, on a flat face. So small a cell can space the heads unevenly, which overstates a layer's crowding. A real layer has disordered chains, domains and pinholes, and may rebuild the face, as thiolates do on Cu, Ag and Au by binding adatoms. The search started from the stated form of the head, with acidic protons free to move, so another form may be lower. No barrier to forming the layer, or to its falling apart, was calculated. The energies leave out the entropy that a gas loses on binding, and any solvent, so they don't by themselves say which density forms. ", "face": {"name": "bare W(110)", "made": "The slab was cut from the bulk crystal, with 4 atomic layers. The lowest 2 are held at the bulk's places. It keeps the lattice constants of r²SCAN+rVV10, and was relaxed again in each layer's own cell."}, "molecule": {"formula": "C₁₀H₅F₁₇O", "smiles": "OCCC(F)(F)C(F)(F)C(F)(F)C(F)(F)C(F)(F)C(F)(F)C(F)(F)C(F)(F)F", "R": "1H,1H,2H,2H-perfluorodecyl"}, "equation": "R–OH → RO* + ½ H₂", "notation": "* marks what is on the face, and a negative energy is downhill from the clean face and the gas. A tilt is from the face's normal, and the thickness runs from the clean face's highest atom to each molecule's highest, both other than H, and is averaged over the cell's molecules. The change of work function is that of the vacuum level over the face, against that under the slab.", "layers": [{"molecules_per_nm²": 3.54, "area_per_molecule_Å²": 28.3, "molecules_in_the_cell": 1, "k_points": "8×8", "energy_of_the_equation_per_molecule_eV": {"rev-vdW-DF2": -2.18, "r²SCAN+rVV10": -2.48, "optB88-vdW": -2.71, "BEEF-vdW": -2.06}, "energy_per_area_in_rev-vdW-DF2_eV_per_nm²": -7.7, "change_of_work_function_eV": {"rev-vdW-DF2": -0.05, "r²SCAN+rVV10": -0.14, "optB88-vdW": -0.01, "BEEF-vdW": 0.04}, "work_function_of_the_clean_slab_eV": {"rev-vdW-DF2": 5.07, "r²SCAN+rVV10": 5.02, "optB88-vdW": 5.06, "BEEF-vdW": 5.06}, "tilt_of_each_tail_degrees": [31], "thickness_Å": 13.9, "gauche_bonds_within_the_cell's_tails": 0, "each_molecule's_bonds_to_the_face_Å": ["O–W 2.14, O–W 2.23, O–W 2.24"], "packings_relaxed_with_the_potential": 54, "DFT's_other_packings_above_it_eV_per_molecule": [0.09, 0.12]}, {"molecules_per_nm²": 2.83, "area_per_molecule_Å²": 35.3, "molecules_in_the_cell": 1, "k_points": "6×8", "energy_of_the_equation_per_molecule_eV": {"rev-vdW-DF2": -2.27, "r²SCAN+rVV10": -2.51, "optB88-vdW": -2.77, "BEEF-vdW": -2.16}, "energy_per_area_in_rev-vdW-DF2_eV_per_nm²": -6.4, "change_of_work_function_eV": {"rev-vdW-DF2": -0.77, "r²SCAN+rVV10": -0.85, "optB88-vdW": -0.74, "BEEF-vdW": -0.7}, "work_function_of_the_clean_slab_eV": {"rev-vdW-DF2": 5.08, "r²SCAN+rVV10": 5.03, "optB88-vdW": 5.08, "BEEF-vdW": 5.07}, "tilt_of_each_tail_degrees": [48], "thickness_Å": 11.8, "gauche_bonds_within_the_cell's_tails": 0, "each_molecule's_bonds_to_the_face_Å": ["O–W 2.14, O–W 2.23, O–W 2.28"], "packings_relaxed_with_the_potential": 56, "DFT's_other_packings_above_it_eV_per_molecule": [0.01, 0.34]}, {"molecules_per_nm²": 2.36, "area_per_molecule_Å²": 42.4, "molecules_in_the_cell": 1, "k_points": "8×5", "energy_of_the_equation_per_molecule_eV": {"rev-vdW-DF2": -2.25, "r²SCAN+rVV10": -2.49, "optB88-vdW": -2.73, "BEEF-vdW": -2.1}, "energy_per_area_in_rev-vdW-DF2_eV_per_nm²": -5.3, "change_of_work_function_eV": {"rev-vdW-DF2": -0.87, "r²SCAN+rVV10": -0.94, "optB88-vdW": -0.86, "BEEF-vdW": -0.8}, "work_function_of_the_clean_slab_eV": {"rev-vdW-DF2": 5.06, "r²SCAN+rVV10": 5.0, "optB88-vdW": 5.06, "BEEF-vdW": 5.05}, "tilt_of_each_tail_degrees": [56], "thickness_Å": 10.4, "gauche_bonds_within_the_cell's_tails": 0, "each_molecule's_bonds_to_the_face_Å": ["O–W 2.13, O–W 2.25, O–W 2.29"], "packings_relaxed_with_the_potential": 78, "DFT's_other_packings_above_it_eV_per_molecule": [0.05, 0.1]}], "between_the_densities": {"molecules_per_nm²_with_the_lowest_energy_per_molecule": {"rev-vdW-DF2": 2.83, "r²SCAN+rVV10": 2.83, "optB88-vdW": 2.83, "BEEF-vdW": 2.83}, "one_density_is_within_0.05_eV_of_the_lowest_in_every_method": true, "energy_of_each_added_molecule_eV": {"from 2.36 to 2.83 per nm²": {"rev-vdW-DF2": -2.3, "r²SCAN+rVV10": -2.6, "optB88-vdW": -3.0, "BEEF-vdW": -2.4}, "from 2.83 to 3.54 per nm²": {"rev-vdW-DF2": -1.8, "r²SCAN+rVV10": -2.4, "optB88-vdW": -2.5, "BEEF-vdW": -1.7}}, "note": "An added molecule's energy is a small difference between two layers, which magnifies their errors several times."}, "structure_of_one_layer": {"molecules_per_nm²": 3.54, "cell_Å": [[-5.476, 0.0, 0.0], [-0.913, -5.162, 0.0], [0.0, 0.0, 42.0]], "atoms_Å": ["W -3.65 -1.29 1.00 held", "W -2.74 0.00 3.24 held", "W -2.73 -3.87 5.50", "W -1.88 -2.56 7.68", "W -0.91 -1.29 1.00 held", "W 0.00 0.00 3.24 held", "W -5.47 -3.88 5.50", "W -4.51 -2.57 7.71", "W -2.74 -3.87 1.00 held", "W -1.83 -2.58 3.24 held", "W -0.90 -1.31 5.49", "W 0.05 -0.01 7.70", "W -5.48 -3.87 1.00 held", "W -4.56 -2.58 3.24 held", "W -3.64 -1.29 5.48", "W -2.67 -0.07 7.64", "O -6.02 -3.45 9.10", "C -5.86 -3.34 10.55", "C -7.18 -2.95 11.21", "C -6.90 -2.50 12.63", "F -6.01 -1.43 12.60", "F -6.29 -3.52 13.33", "C -8.16 -2.03 13.42", "F -9.06 -3.05 13.38", "F -8.68 -0.95 12.74", "C -7.91 -1.63 14.91", "F -7.40 -2.71 15.56", "F -6.99 -0.62 14.92", "C -9.17 -1.14 15.71", "F -9.69 -0.05 15.07", "F -10.09 -2.15 15.70", "C -8.87 -0.75 17.20", "F -8.35 -1.84 17.84", "F -7.95 0.26 17.20", "C -10.11 -0.26 18.02", "F -10.63 0.84 17.40", "F -11.05 -1.26 18.03", "C -9.80 0.13 19.51", "F -8.87 1.13 19.52", "F -9.29 -0.96 20.15", "C -11.02 0.62 20.34", "F -10.59 0.92 21.59", "F -11.56 1.74 19.80", "F -11.97 -0.33 20.43", "H -5.49 -4.31 10.91", "H -5.10 -2.56 10.72", "H -7.89 -3.79 11.23", "H -7.64 -2.12 10.65"]}, "run_times": ["rev-vdW-DF2 relaxation of a molecule in VASP, with the learned potential PET-MAD-S choosing the steps, 2 runs (33 atoms): 599 to 876 s each on 32 vCPUs (AMD EPYC).", "single points of a molecule in VASP, in rev-vdW-DF2, optB88-vdW, BEEF-vdW (33 atoms): 692 s on 32 vCPUs (AMD EPYC).", "single points of a molecule in VASP, in r²SCAN+rVV10 (33 atoms): 335 s on 32 vCPUs (AMD EPYC).", "rev-vdW-DF2 relaxation of a molecule in VASP, with the learned potential PET-MAD-S choosing the steps (2 atoms): 160 s on 8 vCPUs (AMD EPYC).", "single points of a molecule in VASP, in rev-vdW-DF2, optB88-vdW, BEEF-vdW (2 atoms): 206 s on 8 vCPUs (AMD EPYC).", "single points of a molecule in VASP, in r²SCAN+rVV10 (2 atoms): 183 s on 8 vCPUs (AMD EPYC).", "search over packings with the learned potential PET-MAD-S and D3, 3 runs (48 to 56 atoms): 170 to 241 s each on 16 vCPUs (AMD EPYC, Intel Xeon).", "rev-vdW-DF2 relaxation in VASP, with the learned potential PET-MAD-S choosing the steps, 11 runs (16 to 48 atoms): 641 to 3,153 s each on 16 vCPUs (AMD EPYC, Intel Xeon).", "single points in VASP, in rev-vdW-DF2, optB88-vdW, BEEF-vdW, 7 runs (16 to 48 atoms): 2,171 to 4,276 s each on 16 vCPUs (AMD EPYC).", "single points in VASP, in r²SCAN+rVV10, 6 runs (16 to 56 atoms): 3,401 to 6,316 s each on 32 vCPUs (AMD EPYC).", "single points in VASP, in rev-vdW-DF2, with spin (48 atoms): 1,226 s on 16 vCPUs (AMD EPYC).", "rev-vdW-DF2 relaxation in VASP, with the learned potential PET-MAD-S choosing the steps, 6 runs (52 to 56 atoms): 2,137 to 5,230 s each on 32 vCPUs (AMD EPYC, Intel Xeon).", "single points in VASP, in rev-vdW-DF2, optB88-vdW, BEEF-vdW, 3 runs (52 to 56 atoms): 1,937 to 3,169 s each on 32 vCPUs (AMD EPYC).", "single points in VASP, in rev-vdW-DF2, with spin, 2 runs (52 to 56 atoms): 1,705 to 2,165 s each on 32 vCPUs (AMD EPYC)."]}